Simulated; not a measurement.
{"material": "Fm-3m NbN(100) on P6₃mc MgTe(10-10)", "family": "metals on semiconductors and insulators", "design": {"substrate": "MgTe", "film": "NbN", "fit": 1}, "method": "One abrupt interface between two stoichiometric slabs in vacuum, at 0 K, with the film strained to the substrate. Indices are on the axes of each space group's standard setting. Each crystal was relaxed beforehand in r²SCAN+rVV10 in VASP. The learned potential PET-MAD ranked its faces and endings, and with D3 chose the arrangement, and but for magnetic metals and some other magnets set the film's thinning and inner displacements and each slab's far face, which DFT holds as they are. r²SCAN+rVV10 in our DFT code (PAW, 480 eV, dipole correction) relaxed up to 6 Å on each side of the interface, and the same atoms of each slab alone, for up to three pairs of endings. The values are those of the pair with the highest work of separation less the cost of its two cuts, which is the potential's less what the bare slabs gain in DFT. Band edges are those of the unstrained bulk crystals in HSE06, plus any spin–orbit shift from r²SCAN in VASP, lined up by the atoms' potentials in each slab's middle, and followed to the interface along any field there.", "check_against_measurements": {"summary": "The barriers were compared with published measurements on 249 pairs, whatever face was measured and with a pair's two barriers related by its measured gap, and were 0.45 eV off for electrons and 0.53 for holes (root mean square), with the largest misses on wide gaps. Their differences between two substrates under one metal beat predicting none, though for electrons only narrowly without the gaps of over 5 eV, but those between two metals on one substrate didn't: they were 0.44 eV off against 0.38, though 70% of those measured at 0.2 eV or more had the right sign. The works were compared with those of 62 pairs, mostly from liquid drops on ceramics or glass and then raised by 28% (the median by which the solid metals' calculated surface energies exceed their liquids' measured surface tensions), and were 0.76 J/m² too high on average, most of all on nitrides, SiC and diamond, and their differences were worse than predicting none (1.04 against 0.54 J/m²). The dipole is unchecked. Where two metals' barriers were calculated to differ by 0.65 eV or more, the measured difference was typically a third of that, so a ranking of metals is the calculation's, and may not hold in real contacts. The 25 electron barriers that were calculated at 0.6 eV or less, with 1.5 eV or more for holes, were 0.5 eV too low on average. About a fifth of the library was added after this comparison: most of its magnets, ordered alloys and semimetals, every crystal of over 24 atoms, and those with Pr, Nd or a noble gas. Eleven electron barriers with those metals, seven of them Cr's, were then 0.77 eV off, or 0.43 without Cr on BN, which was 2.2 eV too low. Three more were stopped unfinished.", "properties": {"electron barrier": {"bar": "missed, with an error in a change of substrate of 0.63 eV, against a bar of 0.40 and 1.31 for predicting no change", "least_change_taken_as_resolved": "0.65 eV"}, "hole barrier": {"bar": "missed, with an error in a change of substrate of 0.80 eV, against a bar of 0.40 and 1.71 for predicting no change", "least_change_taken_as_resolved": "0.8 eV"}}, "failed": {"a barrier's change between two metals on one substrate": "an error of 0.44 eV, against a bar of 0.40 and 0.38 for predicting no change", "work of separation": "an error in a change of 1.04 J/m², against a bar of 0.45 and 0.54 for predicting no change"}}, "known_limit": "Against measurements of liquid metals on crystals with a gap, this method's works of separation did worse than predicting no change. They are those of ideal, clean faces, and can be many times the measured ones, above all on diamond, SiC and nitrides.", "warnings": ["Nothing tests how far the two crystals would react in time, or whether this interface could be grown. Other faces, endings or oxygen contents can give very different values."], "substrate": {"formula": "MgTe", "space_group": "P6_3mc", "lattice_lengths_A": [4.554, 4.554, 7.436], "face": "(10-10)", "cells_in_the_ending": 1, "outer_planes_before_relaxing": "MgTe, MgTe at 1.3 Å", "on_the_relaxed_bare_face": "each element's outermost atom lies at a depth of 0.0 Å for Te and 0.9 Å for Mg", "hse06_gap_eV": 3.11, "r2scan_rvv10_gap_without_spin_orbit_coupling_eV": 3.15, "spin_orbit_coupling_included": true, "bare_ionisation_energy_eV": 6.28, "bare_electron_affinity_eV": 3.17}, "film": {"formula": "NbN", "space_group": "Fm-3m", "lattice_lengths_A": [4.404, 4.404, 4.404], "face": "(100)", "cells_in_the_ending": 1, "outer_planes_before_relaxing": "NbN, NbN at 2.2 Å", "on_the_relaxed_bare_face": "each element's outermost atom lies at a depth of 0.0 Å for N and 0.3 Å for Nb", "note": "The lattice lengths are the unstrained crystal's, and the bare levels the strained film's.", "bare_work_function_eV": 2.99}, "fit": "10 cells of NbN(100) on 3 of MgTe(10-10), with [001] along [1-210], in 101.6 Å² and 180 atoms; the film is strained by +3.4% and +1.3% in the plane and −0.6% along its normal", "values": {"electron_barrier_eV": 1.14, "hole_barrier_eV": 1.97, "work_of_separation_J_per_m2": 0.78, "shortest_distance_across_A": 2.11, "interface_dipole_eV": -1.31}, "standard_errors": {}, "definitions": {"electron_barrier_eV": "The substrate's conduction edge less the Fermi level.", "hole_barrier_eV": "The Fermi level less the substrate's valence edge.", "work_of_separation_J_per_m2": "The energy to part the interface into two relaxed slabs, with the film still strained.", "shortest_distance_across_A": "The shortest distance between an atom of the substrate and one of the film.", "interface_dipole_eV": "How far joining raises the film's levels against the substrate's, from where a common vacuum level puts them."}, "search": ["the learned potential PET-MAD, with D3's dispersion, relaxed 32 placings, and has a work of separation of 0.66 J/m² for this one", "MgTe ends, before relaxing and in one cell of its face, in MgTe, MgTe at 1.3 Å", "NbN ends, before relaxing and in one cell of its face, in NbN, NbN at 2.2 Å"], "other_endings": [], "bonding": "shortest distance across 2.11 Å (N–Mg, the film's atom first); contacts within 1.17 times their covalent radii and 0.7 Å of both atoms' shortest: N–Mg 3.0 per nm² at 2.11–2.12 Å, Nb–Te 4.9 per nm² at 2.98–3.27 Å", "structure": {"cell_A": [[4.554, 0.0, 0.0], [0.0, 22.308, 0.0], [0.0, 0.0, 44.8]], "symbols": "Mg Te Mg Te Mg Te Mg Te Mg Te Mg Te Mg Te Mg Te Mg Te Mg Te Mg Te Mg Te Mg Te Mg Te Mg Te Mg Te Mg Te Mg Te Mg Te Mg Te Mg Te Mg Te Mg Te Mg Te Mg Te Mg Te Mg Te Mg Te Mg Te Mg Te Nb N Nb N Nb N Nb N Nb N Nb N Nb N Nb N Nb N Nb N Nb N Nb N Nb N Nb N Nb N Nb N Nb N Nb N Nb N Nb N Nb N Nb N Nb N Nb N Nb N Nb N Nb N Nb N Nb N Nb N Nb N Nb N Nb N Nb N Nb N Nb N Nb N Nb N Nb N Nb N Nb N Nb N Nb N Nb N Nb N Nb N Nb N Nb N Nb N Nb N Nb N Nb N Nb N Nb N Nb N Nb N Nb N Nb N Nb N Nb N", "substrate_atoms": 60, "positions_from_the_learned_potential_A": [[0.0, 21.81, 7.91], [4.55, 4.42, 7.05], [2.28, 3.75, 8.48], [2.28, 0.88, 8.61], [2.28, 22.29, 11.27], [2.28, 4.64, 11.18], [0.0, 3.74, 12.53], [0.0, 0.95, 12.53], [4.55, 0.02, 15.16], [4.55, 4.66, 15.16], [2.28, 3.74, 16.47], [2.28, 0.95, 16.47], [2.28, 0.02, 19.1], [2.28, 4.66, 19.1], [4.53, 3.81, 20.46], [4.53, 1.04, 20.27], [4.23, 0.15, 22.83], [3.86, 4.65, 23.1], [1.44, 3.81, 24.56], [1.9, 1.08, 24.06], [0.0, 6.94, 7.91], [4.55, 11.86, 7.05], [2.28, 11.19, 8.48], [2.28, 8.32, 8.61], [2.28, 7.42, 11.27], [2.28, 12.07, 11.18], [0.0, 11.17, 12.53], [0.0, 8.38, 12.53], [4.55, 7.46, 15.16], [4.55, 12.1, 15.16], [2.28, 11.17, 16.47], [2.28, 8.38, 16.47], [2.28, 7.46, 19.1], [2.28, 12.1, 19.1], [0.02, 11.27, 20.5], [0.02, 8.47, 20.28], [0.1, 7.32, 22.76], [0.46, 12.19, 23.2], [2.83, 10.97, 24.42], [2.42, 8.33, 23.91], [0.0, 14.38, 7.91], [4.55, 19.3, 7.05], [2.28, 18.62, 8.48], [2.28, 15.75, 8.61], [2.28, 14.86, 11.27], [2.28, 19.51, 11.18], [0.0, 18.61, 12.53], [0.0, 15.82, 12.53], [4.55, 14.89, 15.16], [4.55, 19.54, 15.16], [2.28, 18.61, 16.47], [2.28, 15.82, 16.47], [2.28, 14.89, 19.1], [2.28, 19.54, 19.1], [0.01, 18.6, 20.44], [0.0, 15.82, 20.4], [0.03, 15.02, 23.06], [0.35, 19.78, 23.04], [2.7, 19.16, 24.47], [2.32, 16.38, 23.97], [0.71, 4.1, 37.48], [2.99, 4.1, 37.75], [3.0, 4.1, 35.56], [0.72, 4.1, 35.41], [0.71, 4.09, 33.26], [2.98, 4.09, 33.26], [3.21, 3.96, 31.1], [0.92, 4.19, 31.09], [0.65, 4.02, 28.88], [2.89, 4.18, 28.93], [3.33, 4.11, 26.9], [0.9, 4.04, 26.62], [0.71, 8.56, 37.48], [2.99, 8.56, 37.75], [3.0, 8.56, 35.56], [0.72, 8.56, 35.41], [0.71, 8.56, 33.26], [2.98, 8.56, 33.26], [2.85, 8.52, 31.08], [0.56, 8.64, 31.11], [0.89, 8.55, 28.91], [3.17, 8.61, 28.92], [2.88, 8.43, 26.81], [0.67, 8.57, 26.75], [2.99, 6.33, 37.48], [0.72, 6.33, 37.75], [0.72, 6.33, 35.56], [3.0, 6.33, 35.41], [2.98, 6.32, 33.26], [0.71, 6.32, 33.26], [0.94, 6.47, 31.11], [3.2, 6.27, 31.11], [2.91, 6.43, 28.91], [0.65, 6.29, 28.95], [0.86, 6.4, 26.91], [3.11, 6.27, 26.72], [0.71, 13.02, 37.48], [2.99, 13.02, 37.75], [3.0, 13.03, 35.56], [0.72, 13.03, 35.41], [0.71, 13.02, 33.26], [2.98, 13.02, 33.26], [2.8, 12.98, 31.11], [0.51, 13.02, 31.12], [0.86, 12.97, 28.94], [3.14, 13.02, 28.96], [2.89, 13.05, 26.94], [0.7, 13.02, 26.72], [2.99, 10.79, 37.48], [0.72, 10.79, 37.75], [0.72, 10.8, 35.56], [3.0, 10.79, 35.41], [2.98, 10.79, 33.26], [0.71, 10.79, 33.26], [0.88, 10.84, 31.08], [3.14, 10.76, 31.08], [2.83, 10.8, 28.86], [0.53, 10.76, 28.91], [0.79, 10.86, 26.89], [2.97, 10.81, 26.57], [0.71, 17.49, 37.48], [2.99, 17.49, 37.75], [3.0, 17.49, 35.56], [0.72, 17.49, 35.41], [0.71, 17.48, 33.26], [2.98, 17.48, 33.26], [2.81, 17.41, 31.09], [0.53, 17.43, 31.11], [0.83, 17.47, 28.91], [3.1, 17.49, 28.93], [2.82, 17.23, 26.84], [0.62, 17.41, 26.75], [2.99, 15.26, 37.48], [0.72, 15.26, 37.75], [0.72, 15.26, 35.56], [3.0, 15.26, 35.41], [2.98, 15.25, 33.26], [0.71, 15.25, 33.26], [0.88, 15.22, 31.1], [3.16, 15.2, 31.13], [2.84, 15.27, 28.96], [0.56, 15.23, 28.93], [0.88, 15.2, 26.9], [3.1, 15.14, 26.82], [0.71, 21.95, 37.48], [2.99, 21.95, 37.75], [3.0, 21.95, 35.56], [0.72, 21.95, 35.41], [0.71, 21.94, 33.26], [2.98, 21.94, 33.26], [2.81, 21.75, 31.09], [0.57, 21.94, 31.1], [0.85, 21.84, 28.88], [3.11, 21.98, 28.93], [2.81, 21.92, 26.85], [0.57, 21.81, 26.71], [2.99, 19.72, 37.48], [0.72, 19.72, 37.75], [0.72, 19.72, 35.56], [3.0, 19.72, 35.41], [2.98, 19.71, 33.26], [0.71, 19.71, 33.26], [0.87, 19.65, 31.08], [3.16, 19.6, 31.07], [2.8, 19.71, 28.85], [0.48, 19.66, 28.89], [0.71, 19.67, 26.86], [2.87, 19.61, 26.55], [2.99, 1.87, 37.48], [0.72, 1.87, 37.75], [0.72, 1.87, 35.56], [3.0, 1.87, 35.41], [2.98, 1.86, 33.26], [0.71, 1.86, 33.26], [0.58, 1.96, 31.09], [2.86, 1.73, 31.14], [3.22, 1.97, 28.97], [0.91, 1.8, 28.95], [0.85, 1.62, 26.88], [3.17, 1.85, 26.84]], "relaxed_positions_A": [[0.0, 21.81, 7.91], [4.55, 4.42, 7.05], [2.28, 3.75, 8.48], [2.28, 0.88, 8.61], [2.28, 22.29, 11.27], [2.28, 4.64, 11.18], [0.0, 3.74, 12.53], [0.0, 0.95, 12.53], [4.55, 0.02, 15.16], [4.55, 4.66, 15.16], [2.28, 3.74, 16.47], [2.28, 0.95, 16.47], [2.28, 0.02, 19.1], [2.28, 4.66, 19.1], [4.53, 3.78, 20.46], [4.54, 1.02, 20.28], [4.4, 0.19, 22.88], [3.98, 4.64, 23.12], [1.59, 3.85, 24.56], [2.09, 1.1, 24.1], [0.0, 6.94, 7.91], [4.55, 11.86, 7.05], [2.28, 11.19, 8.48], [2.28, 8.32, 8.61], [2.28, 7.42, 11.27], [2.28, 12.07, 11.18], [0.0, 11.17, 12.53], [0.0, 8.38, 12.53], [4.55, 7.46, 15.16], [4.55, 12.1, 15.16], [2.28, 11.17, 16.47], [2.28, 8.38, 16.47], [2.28, 7.46, 19.1], [2.28, 12.1, 19.1], [0.02, 11.27, 20.53], [0.01, 8.46, 20.3], [0.02, 7.34, 22.81], [0.37, 12.2, 23.25], [2.74, 10.95, 24.43], [2.32, 8.27, 23.97], [0.0, 14.38, 7.91], [4.55, 19.3, 7.05], [2.28, 18.62, 8.48], [2.28, 15.75, 8.61], [2.28, 14.86, 11.27], [2.28, 19.51, 11.18], [0.0, 18.61, 12.53], [0.0, 15.82, 12.53], [4.55, 14.89, 15.16], [4.55, 19.54, 15.16], [2.28, 18.61, 16.47], [2.28, 15.82, 16.47], [2.28, 14.89, 19.1], [2.28, 19.54, 19.1], [0.01, 18.6, 20.45], [-0.0, 15.8, 20.41], [-0.03, 15.04, 23.11], [0.26, 19.78, 23.03], [2.59, 19.2, 24.48], [2.26, 16.35, 24.03], [0.94, 4.22, 37.49], [3.22, 4.22, 37.76], [3.22, 4.22, 35.57], [0.94, 4.22, 35.42], [0.93, 4.21, 33.27], [3.21, 4.21, 33.27], [3.37, 4.08, 31.14], [1.08, 4.29, 31.06], [0.85, 4.15, 28.81], [3.08, 4.29, 28.96], [3.54, 4.23, 26.92], [1.11, 4.16, 26.59], [0.94, 8.68, 37.49], [3.22, 8.68, 37.76], [3.22, 8.68, 35.57], [0.94, 8.68, 35.42], [0.93, 8.68, 33.27], [3.21, 8.68, 33.27], [3.02, 8.55, 31.12], [0.76, 8.78, 31.12], [1.05, 8.6, 28.95], [3.33, 8.73, 28.97], [3.06, 8.57, 26.85], [0.82, 8.75, 26.78], [3.21, 6.45, 37.49], [0.94, 6.45, 37.76], [0.95, 6.45, 35.57], [3.22, 6.45, 35.42], [3.21, 6.44, 33.27], [0.93, 6.44, 33.27], [1.14, 6.55, 31.11], [3.39, 6.34, 31.12], [3.13, 6.51, 28.96], [0.84, 6.37, 28.96], [1.1, 6.62, 26.9], [3.33, 6.39, 26.75], [0.94, 13.14, 37.49], [3.22, 13.15, 37.76], [3.22, 13.15, 35.57], [0.94, 13.15, 35.42], [0.93, 13.14, 33.27], [3.21, 13.14, 33.27], [3.37, 13.03, 31.13], [1.09, 13.24, 31.15], [0.78, 13.03, 29.0], [3.08, 13.21, 28.98], [3.24, 13.09, 26.96], [0.9, 13.13, 26.78], [3.21, 10.91, 37.49], [0.94, 10.91, 37.76], [0.95, 10.92, 35.57], [3.22, 10.92, 35.42], [3.21, 10.91, 33.27], [0.93, 10.91, 33.27], [0.77, 11.04, 31.13], [3.09, 10.83, 31.05], [3.32, 10.93, 28.82], [1.07, 10.83, 28.96], [0.71, 10.93, 26.93], [3.09, 10.89, 26.51], [0.94, 17.61, 37.49], [3.22, 17.61, 37.76], [3.22, 17.61, 35.57], [0.94, 17.61, 35.42], [0.93, 17.6, 33.27], [3.21, 17.6, 33.27], [3.31, 17.54, 31.1], [1.03, 17.64, 31.1], [0.74, 17.49, 28.91], [3.02, 17.71, 28.94], [3.06, 17.33, 26.87], [0.75, 17.63, 26.7], [3.21, 15.38, 37.49], [0.94, 15.38, 37.76], [0.95, 15.38, 35.57], [3.22, 15.38, 35.42], [3.21, 15.37, 33.27], [0.93, 15.37, 33.27], [0.77, 15.46, 31.11], [3.07, 15.31, 31.13], [3.28, 15.47, 28.96], [0.98, 15.25, 28.95], [0.93, 15.44, 26.87], [3.24, 15.21, 26.8], [0.94, 22.07, 37.49], [3.22, 22.07, 37.76], [3.22, 22.07, 35.57], [0.94, 22.07, 35.42], [0.93, 22.06, 33.27], [3.21, 22.06, 33.27], [3.23, 21.92, 31.09], [0.94, 22.1, 31.08], [1.08, 22.04, 28.86], [3.38, 22.17, 28.95], [2.98, 22.01, 26.87], [0.71, 21.9, 26.68], [3.21, 19.84, 37.49], [0.94, 19.84, 37.76], [0.95, 19.84, 35.57], [3.22, 19.84, 35.42], [3.21, 19.83, 33.27], [0.93, 19.83, 33.27], [0.69, 19.85, 31.16], [3.0, 19.75, 31.02], [3.11, 19.95, 28.8], [0.85, 19.78, 28.93], [0.59, 19.82, 26.87], [2.96, 19.72, 26.5], [3.21, 1.99, 37.49], [0.94, 1.99, 37.76], [0.95, 1.99, 35.57], [3.22, 1.99, 35.42], [3.21, 1.98, 33.27], [0.93, 1.98, 33.27], [0.76, 2.05, 31.08], [3.05, 1.86, 31.16], [3.44, 2.12, 29.02], [1.12, 1.96, 28.94], [1.0, 1.7, 26.87], [3.35, 1.99, 26.87]], "largest_force_eV_per_A": 0.087}, "run_times": ["structure search with the learned potential PET-MAD and D3 (180 atoms): 341 s on 16 vCPUs (AMD EPYC).", "r²SCAN+rVV10 potentials and edges of a bulk crystal in our DFT code (4 atoms): 13 s on 16 vCPUs (AMD EPYC).", "HSE06 band edges of a bulk crystal in our DFT code (4 atoms): 11 s on 16 vCPUs (AMD EPYC).", "r²SCAN+rVV10 relaxation of a slab in our DFT code, 4 runs (60 to 180 atoms): 57 to 2,587 s each on 16 vCPUs (AMD EPYC, Intel Xeon).", "r²SCAN+rVV10 single point of a slab in our DFT code (180 atoms): 319 s on 60 vCPUs (Intel Xeon).", "r²SCAN+rVV10 single point of a slab in our DFT code, 2 runs (60 to 120 atoms): 78 to 137 s each on 16 vCPUs (AMD EPYC)."]}